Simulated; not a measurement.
{"reaction": "Si(OCH3)3(CH2CH2CH3) + Si(O)(OSiH3)2 → Si(OCH3)(OSiH3)2(OSi(OCH3)2(CH2CH2CH3))", "site": "Si(O)(OSiH3)2 stands for a silanone, which is an Si=O. The surface is silica.", "what": "Addition across Si=O. It breaks Si–O, and makes Si–O and Si–O.", "about": "In area-selective deposition, unwanted growth often starts at a few sites or flaws of the surface that should stay bare. This is one first reaction at such a site, of a precursor, a fragment of one, an inhibitor, a co-reactant or a by-product. The second reactant is a small molecule that stands for one site of a surface, and its other groups only cap the bonds that would go on into the solid. It's free in the gas, so it lacks the solid's stiffness, crowding and neighbouring sites, and a cap that bends round and binds can set a value or a trend. Each molecule is taken as a monomer, though some dimerise, as many of Al's do. The entropies and rates are those of two free molecules, so they don't give a chance of sticking to a surface. The reaction was listed by rule, so the same pair may react faster in another way, and its molecules may never have been made. A complex may be held by a cap, and needn't be the lowest. Formulas show which atoms were joined at the start, and no multiple bonds.", "method": {"program": "PySCF 2.15.1, in Gaussian basis sets with density fitting. Elements beyond Kr have scalar-relativistic core potentials, and lighter ones no relativity.", "search": "The learned potential OrbMol-v2 searched each molecule's shapes, conformers and spins. It sought the path from random guesses with the bonds half made, and by drawing the free molecules together, and followed each saddle down on both sides. Isomers of one complex are taken to interconvert freely.", "structures": "The lowest few forms of each molecule and the lowest path's saddles were relaxed in ωB97X-D3(BJ), in def2-TZVP with def2-SVP on C and H. So were that path's intermediates, and the reactants' complex and the deepest one where the potential binds them by over 34 kJ/mol, in one whole spin. That functional also gave the harmonic vibrations (by finite differences), the dipoles, the Mayer bond orders and the Hirshfeld charges, whose free atoms are spherical, spin-restricted Hartree–Fock ones.", "energies": "Single points on those structures in def2-TZVPD, with no counterpoise correction. ωB97M-V is the main method, and each molecule has the spin that is lowest in it. Open shells are unrestricted, and so is a singlet saddle, pair's complex or molecule with a partly filled d shell, where ωB97X-D3(BJ) finds that lower. Those states were tested for stability only in that functional, from which the others start. The d⁰ molecules of Cr, Ru and Os were tested too, unless a doubt says otherwise, but are taken as open shells only where all four functionals prefer that by 8 kJ/mol or more, since exact exchange favours it. Other singlet molecules are restricted and untested. r²SCAN has no exact exchange, and usually puts barriers too low. Spin–orbit coupling is left out, but for the levels of free O, OH and halogen atoms, which are from separate first-order PBE0 runs in our DFT code.", "thermal_terms": "Ideal gases at 1 bar, of rigid rotors with unscaled harmonic vibrations, each in one conformer. The entropy of modes under about 100 cm⁻¹ is damped by Grimme's formula. All the methods share these terms.", "rates": "Transition-state theory from the free reactants over each saddle, with Eckart's tunnelling. That is in series with their meeting, as hard spheres 5 Å across, and with the products' parting, by detailed balance with such a meeting (or for a single product, with its falling apart at kT/h). They're forward rates, in the limit of high pressure, with any complex in a steady state. An error of 10 kJ/mol changes one eightfold at 300 °C. The shared entropies' error can be tenfold too, and isn't in the spread."}, "known_errors": ["Against measurements on small molecules, ωB97M-V missed three of our five marks. Its reaction enthalpies are off by 7 kJ/mol on average (8%) in 27 cases with no transition metal, which passed, and by 20 (24%) in 14 with one, which missed. Its 16 rates of abstraction are off threefold on average, which passed. Its 12 other rates are off twentyfold, and their changes between like cases by 106%, which missed. The worst are its only two of transition metals: Ti(NMe2)4 with NH3 is ten million times too slow, for no known reason, and Fe(CO)4 with H2, which changes spin, 20,000 times too fast. Its 20 activation energies are off by 7 kJ/mol (42%), which missed. In that order CCSD(T), which lacks that Ti case, is off by 6%, 16%, elevenfold, eightfold and 21%. Four more cases have no calculated rate. Nearly all the rates are of silanes and germanes, and none is of Mo, W, Ru, Rh or Ir, nor of an exchange between centres, a silylation, an addition to an oxo or a transfer of O.", "In 47 random cases with a rate, most of them small, a separate search from other random starts gave one over ten times higher in 1 (2%), by 300,000 times, and over ten times lower in 2.", "DFT refines only the potential's lowest saddle for a stage, unless that fails. ", "No site's model was checked against a measurement on a surface. So a small difference between two sites may be chance."], "molecules": {"Si(OCH3)3(CH2CH2CH3)": {"spin": "singlet", "reacting_bonds": ["Si–O 1.64 Å, order 1.21"], "charges_e": ["Si +0.51"], "dipole_D": 1.36, "symmetry_number": 1}, "Si(O)(OSiH3)2": {"spin": "singlet", "dipole_D": 2.97, "symmetry_number": 2}, "Si(OCH3)(OSiH3)2(OSi(OCH3)2(CH2CH2CH3))": {"spin": "singlet", "reacting_bonds": ["Si–O 1.63 Å, order 1.13", "Si–O 1.63 Å, order 1.25"], "charges_e": ["Si +0.53", "Si +0.60"], "dipole_D": 1.64, "symmetry_number": 1}}, "the_parted_bond_in_the_product": "Si–O 3.73 Å, order 0.00", "reaction_enthalpy_at_298_K_kJ_mol": {"ωB97M-V": -339.1, "PW6B95-D3(BJ)": -336.4, "PBE0-D3(BJ)": -338.4, "r²SCAN-D4": -335.2, "range": "3.9 kJ/mol, 1% of their mean size", "signs": "agree"}, "of_which_zero_point_kJ_mol": 8.6, "reaction_entropy_at_298_K_J_mol_K": -204.0, "ωB97M-V_reaction_free_energy_at_1_bar_kJ_mol": {"100 °C": -262.5, "200 °C": -241.5, "300 °C": -220.6, "400 °C": -199.8}, "paths": [{"whole_spin": "singlet", "tries": 88, "path": "The lowest found. A lower one may exist.", "stages": [{"no_barrier": "On the potential the free reactants can fall together into the product with no barrier. ωB97X-D3(BJ) single points at 27 places on that approach, from +6 to -345 kJ/mol over those molecules in their lowest spins, show none over 4 kJ/mol, though one between two of them wouldn't show, and that functional and basis tend to bind more than ωB97M-V does."}], "lowest_complexes_found": [{"what": "the reactants' complex", "enthalpy_over_the_free_reactants_at_298_K_kJ_mol": {"ωB97M-V": -144.7, "PW6B95-D3(BJ)": -142.0, "PBE0-D3(BJ)": -142.4, "r²SCAN-D4": -141.7, "range": "3.0 kJ/mol, 2% of their mean size", "signs": "agree"}, "entropy_at_298_K_J_mol_K": -202.9, "parting": ["Si–O 1.76 Å, order 0.75"], "forming": ["Si–O 2.90 Å, order 0.09", "Si–O 1.79 Å, order 0.65"], "charge_on_the_first_reactants_atoms_e": 0.33}]}], "rates": {"no_saddle": "The methods enter only by the reaction's free energy, so their agreement says nothing of the rate's error.", "°C": [100, 200, 300, 400], "log10_rate_constant_cm3_per_molecule_and_s": {"hard spheres": [-9.6, -9.5, -9.5, -9.5]}, "ωB97M-V_log10_chance_per_collision": [0.0, 0.0, 0.0, 0.0], "ωB97M-V_limited_at_300_°C_by": "the reactants' meeting, so this is only a ceiling, and the need to line up can make the real rate far lower"}, "run_times": ["search over shapes, conformers and spins, with the learned potential OrbMol-v2, 2 runs (26 to 38 atoms): 118 to 274 s each on 16 vCPUs (AMD EPYC).", "ωB97X-D3(BJ) relaxations and vibrations, and single points in four functionals, in PySCF, 2 runs (12 to 26 atoms): 532 to 1,726 s each on 8 vCPUs (AMD EPYC).", "search over shapes, conformers and spins, with the learned potential OrbMol-v2 (12 atoms): 47 s on 4 vCPUs (AMD EPYC).", "ωB97X-D3(BJ) relaxations and vibrations, and single points in four functionals, in PySCF (38 atoms): 6,833 s on 32 vCPUs (Intel Xeon).", "search for a reaction's path, with the learned potential OrbMol-v2 (38 atoms): 2,112 s on 16 vCPUs (AMD EPYC).", "ωB97X-D3(BJ) single points along a path, in PySCF (38 atoms): 2,030 s on 32 vCPUs (Intel Xeon).", "ωB97X-D3(BJ) relaxation of a complex, its vibrations, and single points in four functionals, in PySCF (38 atoms): 7,117 s on 32 vCPUs (Intel Xeon)."]}